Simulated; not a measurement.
{"formula": "Rb3Tl3As2", "space_group": "Cmcm", "property": "orbital make-up of the electronic states", "method": {"name": "r²SCAN+rVV10, with Löwdin's projections of the states", "program": "our DFT code", "known_error": "In our tests on 61 crystals, our DFT code and VASP agreed within 0.05 eV on a centre and 1 point on a share nine times in ten, but another choice of orbitals often changes a share by 10 to 60% of itself, and typically moves a centre by 0.1 eV, or by 0.3 for an early metal's d and 0.7 for a metal's p."}, "notes": ["Our DFT code projects the states on free atoms' orbitals, made orthogonal by Löwdin's method, and our own script averages over energy, so counts and shares are approximate.", "A shell's centre is the mean energy of the middle 80% of its filled states, over all its element's atoms, and its marks are the means around their 10% and 90% points. Its count includes its share of the bonds, so a formally empty shell has one too.", "Energies are from the Fermi level, and states are counted down to −17 eV. A shell may have gaps between its marks, so its centre is a mean and needn't be a level. Weight in a distant band can pull a mark far out, and the centre too.", "Densities of states are of both spins, and are converged to about 5%, except beside narrow peaks and in dips. Those at the Fermi level are averaged over about 0.1 eV, so beside a steep edge they take in its tail.", "The empty d shell of Rb isn't projected on, though those of Ca, Sr and Ba are. So the other atoms' figures take in part of that weight, and can read up to about a fifth higher than they would beside one of those three.", "The rest of the states lies in shells that aren't named, such as most elements' outer s, or in no orbital, as between the atoms. Most metals' empty p shells aren't projected on, so their neighbours' counts and shares take in part of that weight.", "These states are calculated without spin–orbit coupling, which would split Rb 4p and Tl 6p."], "values": {"filled_shells": {"Rb 4p": {"electrons_per_atom": 6.0, "centre_eV": -12.36, "lower_mark_eV": -12.7, "upper_mark_eV": -11.9}, "Tl 6s": {"electrons_per_atom": 1.7, "centre_eV": -5.92, "lower_mark_eV": -8.0, "upper_mark_eV": -2.5}, "Tl 6p": {"electrons_per_atom": 1.7, "centre_eV": null, "lower_mark_eV": null, "upper_mark_eV": -0.6}, "As 4s": {"electrons_per_atom": 1.6, "centre_eV": -9.98, "lower_mark_eV": -12.2, "upper_mark_eV": -6.4}, "As 4p": {"electrons_per_atom": 3.9, "centre_eV": -1.82, "lower_mark_eV": -5.5, "upper_mark_eV": -0.4}}, "states_at_the_fermi_level_per_eV_per_atom": 0.25, "mean_states_per_eV_per_atom_in_ranges_from_the_fermi_level": {"−1.5 to 0 eV": 0.51, "−0.3 to 0 eV": 0.47, "0 to 0.3 eV": 0.13, "0 to 1.5 eV": 0.25}, "shares_at_the_fermi_level_percent": {"As 4p": 48, "Tl 6p": 32, "Tl 6s": 10, "As 4s": 1, "the rest": 10}, "states_at_the_fermi_level_per_eV_per_atom_of_its_element": {"Tl 6s": 0.063, "Tl 6p": 0.22, "As 4s": 0.006, "As 4p": 0.48}}, "structure": {"cell": {"a": 4.829, "b": 13.243, "c": 17.05}, "sites": [["Rb", "4c", 0, 0.1411, 0.25], ["Rb", "8f", 0, 0.443, 0.1023], ["Tl", "4c", 0, 0.8583, 0.25], ["Tl", "8f", 0, 0.1495, 0.0349], ["As", "8f", 0, 0.2689, 0.6155]], "relaxed_in": "r²SCAN+rVV10", "starting_structure": "a guess, made by putting other elements into another crystal's structure, and relaxing or resizing it with learned potentials"}, "ground_state": {"method": "r²SCAN+rVV10", "program": "our DFT code", "energy_above_hull_meV_per_atom": 0, "magnetic_order": "none"}, "notes_on_the_results": {"notes": ["Part of Tl 6p lies far down, among the s bands, which pull its lower mark down to −10.5 eV, and can pull its centre too, which comes out at −2.58 eV, so neither is given as a value.", "Within 1.5 eV of the Fermi level the density of states, per eV and atom and averaged over about 0.1 eV, is highest (0.92) at −1.15 eV. It stays above half of that from −2.48 to −0.93 eV, which reaches beyond those 1.5 eV. Within 1.5 eV of the Fermi level it is lowest (0.12) at +0.15 eV.", "The remaining notes are on the crystal's structure and ground state.", "Spin–orbit coupling takes the ground state's density of states at the Fermi level from 0.25 to 0.31 per eV per atom."]}, "run_times": {"this_property": ["Our DFT code, r²SCAN+rVV10 single point with density of states (16 atoms, 192 k-points, 900-point k-mesh for the density of states): 1.9 min on 16 vCPUs (Intel Xeon)."]}}